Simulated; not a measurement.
{"material": "P6₃/mmc Pt₂Si₃(0001) on I-42d ZnSnP₂(110)", "family": "metals on semiconductors and insulators", "design": {"substrate": "ZnSnP2", "film": "Pt2Si3", "fit": 1}, "method": "One abrupt interface between two stoichiometric slabs in vacuum, at 0 K, with the film strained to the substrate. Indices are on the axes of each space group's standard setting. Each crystal was relaxed beforehand in r²SCAN+rVV10 in VASP. The learned potential PET-MAD ranked its faces and endings, and with D3 chose the arrangement, and but for magnetic metals and some other magnets set the film's thinning and inner displacements and each slab's far face, which DFT holds as they are. r²SCAN+rVV10 in our DFT code (PAW, 480 eV, dipole correction) relaxed up to 6 Å on each side of the interface, and the same atoms of each slab alone, for up to three pairs of endings. The values are those of the pair with the highest work of separation less the cost of its two cuts, which is the potential's less what the bare slabs gain in DFT. Band edges are those of the unstrained bulk crystals in HSE06, plus any spin–orbit shift from r²SCAN in VASP, lined up by the atoms' potentials in each slab's middle, and followed to the interface along any field there.", "check_against_measurements": {"summary": "The barriers were compared with published measurements on 249 pairs, whatever face was measured and with a pair's two barriers related by its measured gap, and were 0.45 eV off for electrons and 0.53 for holes (root mean square), with the largest misses on wide gaps. Their differences between two substrates under one metal beat predicting none, though for electrons only narrowly without the gaps of over 5 eV, but those between two metals on one substrate didn't: they were 0.44 eV off against 0.38, though 70% of those measured at 0.2 eV or more had the right sign. The works were compared with those of 62 pairs, mostly from liquid drops on ceramics or glass and then raised by 28% (the median by which the solid metals' calculated surface energies exceed their liquids' measured surface tensions), and were 0.76 J/m² too high on average, most of all on nitrides, SiC and diamond, and their differences were worse than predicting none (1.04 against 0.54 J/m²). The dipole is unchecked. Where two metals' barriers were calculated to differ by 0.65 eV or more, the measured difference was typically a third of that, so a ranking of metals is the calculation's, and may not hold in real contacts. The 25 electron barriers that were calculated at 0.6 eV or less, with 1.5 eV or more for holes, were 0.5 eV too low on average. About a fifth of the library was added after this comparison: most of its magnets, ordered alloys and semimetals, every crystal of over 24 atoms, and those with Pr, Nd or a noble gas. Eleven electron barriers with those metals, seven of them Cr's, were then 0.77 eV off, or 0.43 without Cr on BN, which was 2.2 eV too low. Three more were stopped unfinished.", "properties": {"electron barrier": {"bar": "missed, with an error in a change of substrate of 0.63 eV, against a bar of 0.40 and 1.31 for predicting no change", "least_change_taken_as_resolved": "0.65 eV"}, "hole barrier": {"bar": "missed, with an error in a change of substrate of 0.80 eV, against a bar of 0.40 and 1.71 for predicting no change", "least_change_taken_as_resolved": "0.8 eV"}}, "failed": {"a barrier's change between two metals on one substrate": "an error of 0.44 eV, against a bar of 0.40 and 0.38 for predicting no change", "work of separation": "an error in a change of 1.04 J/m², against a bar of 0.45 and 0.54 for predicting no change"}}, "known_limit": "Against measurements of liquid metals on crystals with a gap, this method's works of separation did worse than predicting no change. They are those of ideal, clean faces, and can be many times the measured ones, above all on diamond, SiC and nitrides. Our DFT code often warns that a k-mesh, which is shifted off Γ, lacks the crystal's symmetry. For 107 bulk crystals with that warning, the HSE06 gaps were within 0.1 eV of VASP's. Its effect on the slabs is untested.", "warnings": ["Nothing tests how far the two crystals would react in time, or whether this interface could be grown. Other faces, endings or oxygen contents can give very different values."], "caution": "Some of these results are doubtful; see the notes after them.", "substrate": {"formula": "ZnSnP2", "space_group": "I-42d", "lattice_lengths_A": [5.631, 5.631, 11.285], "face": "(110)", "cells_in_the_ending": 1, "outer_planes_before_relaxing": "ZnSnP₂, ZnSnP₂ at 2.1 Å", "on_the_relaxed_bare_face": "each element's outermost atom lies at a depth of 0.0 Å for P, 0.6 Å for Sn and 0.7 Å for Zn", "hse06_gap_eV": 1.72, "r2scan_rvv10_gap_without_spin_orbit_coupling_eV": 1.29, "spin_orbit_coupling_included": true, "bare_ionisation_energy_eV": 5.61, "bare_electron_affinity_eV": 3.9}, "film": {"formula": "Pt2Si3", "space_group": "P6_3/mmc", "lattice_lengths_A": [3.903, 3.903, 12.003], "face": "(0001)", "cells_in_the_ending": 1, "outer_planes_before_relaxing": "Pt, Si at 0.9 Å, Si at 2.4 Å", "on_the_relaxed_bare_face": "each element's outermost atom lies at a depth of 0.0 Å for Pt and 0.4 Å for Si", "note": "The lattice lengths are the unstrained crystal's, and the bare levels the strained film's.", "bare_work_function_eV": 4.6}, "fit": "10 cells of Pt₂Si₃(0001) on 3 of ZnSnP₂(110), with [1-100] along [1-11], in 134.8 Å² and 244 atoms; the film is strained by +2.2% and +0.0% in the plane and −0.6% along its normal", "values": {"electron_barrier_eV": 1.07, "hole_barrier_eV": 0.65, "work_of_separation_J_per_m2": 1.46, "shortest_distance_across_A": 2.35, "interface_dipole_eV": -0.36}, "standard_errors": {"work_of_separation_J_per_m2": 0.03, "electron_barrier_eV": 0.09, "hole_barrier_eV": 0.09, "interface_dipole_eV": 0.04, "shortest_distance_across_A": 0.07}, "definitions": {"electron_barrier_eV": "The substrate's conduction edge less the Fermi level.", "hole_barrier_eV": "The Fermi level less the substrate's valence edge.", "work_of_separation_J_per_m2": "The energy to part the interface into two relaxed slabs, with the film still strained.", "shortest_distance_across_A": "The shortest distance between an atom of the substrate and one of the film.", "interface_dipole_eV": "How far joining raises the film's levels against the substrate's, from where a common vacuum level puts them.", "standard_errors": "Rough allowances for tied endings, a field in a slab, charge in r²SCAN's bands or a semimetal's gap on the k-mesh. They aren't statistical, and leave out the method's own error."}, "search": ["the learned potential PET-MAD, with D3's dispersion, relaxed 48 placings of 3 pairs of endings, and has a work of separation of 1.53 J/m² for this one", "ZnSnP₂ ends, before relaxing and in one cell of its face, in ZnSnP₂, ZnSnP₂ at 2.1 Å", "Pt₂Si₃ ends, before relaxing and in one cell of its face, in Pt, Si at 0.9 Å, Si at 2.4 Å"], "other_endings": ["in the same DFT with Pt₂Si₃ ending in Si, Pt at 0.9 Å, Si at 2.2 Å, which ranks 0.03 J/m² behind: electron barrier 0.89 eV, hole barrier 0.83 eV, dipole −0.28 eV and work of separation 1.39 J/m², with a bare work function of 4.51 eV for Pt₂Si₃ and Si–P nearest across (its joined cell's furthest atom, of Zn, moved 0.70 Å)", "in the same DFT with Pt₂Si₃ ending in Si, Pt at 1.4 Å, Si at 2.2 Å, which ranks 0.26 J/m² behind: electron barrier 1.00 eV, hole barrier 0.72 eV, dipole −0.59 eV and work of separation 1.23 J/m², with a bare work function of 4.30 eV for Pt₂Si₃ and Si–P nearest across (its joined cell's furthest atom, of P, moved 0.66 Å)", "another pair of endings ties with the first, in this ranking or in the potential's alone, so its values could have come first"], "bonding": "shortest distance across 2.35 Å (Pt–P, the film's atom first); contacts within 1.17 times their covalent radii and 0.7 Å of both atoms' shortest: Pt–P 6.7 per nm² at 2.35–2.70 Å, Pt–Zn 2.2 per nm² at 2.65–2.84 Å, Pt–Sn 3.7 per nm² at 2.67–2.84 Å", "structure": {"cell_A": [[6.906, 0.0, 0.0], [-0.039, 19.519, 0.0], [0.0, 0.0, 48.0]], "symbols": "P Zn Sn P P Zn Sn P P Zn Sn P P Zn Sn P P Zn Sn P P Zn Sn P P Zn Sn P P Zn Sn P P Zn Sn P P Zn Sn P P Zn Sn P P Zn Sn P P Zn Sn P P Zn Sn P P Zn Sn P P Zn Sn P P Zn Sn P P Zn Sn P P Zn Sn P P Zn Sn P P Zn Sn P P Zn Sn P P Zn Sn P P Zn Sn P P Zn Sn P P Zn Sn P P Zn Sn P P Zn Sn P P Zn Sn P P Zn Sn P P Zn Sn P P Zn Sn P P Zn Sn P P Zn Sn P P Zn Sn P P Zn Sn P Si Pt Si Si Pt Si Pt Si Si Pt Si Pt Si Si Pt Si Pt Si Si Pt Si Pt Si Si Pt Si Pt Si Si Pt Si Pt Si Si Pt Si Pt Si Si Pt Si Pt Si Si Pt Si Pt Si Si Pt Si Pt Si Si Pt Si Pt Si Si Pt Si Pt Si Si Pt Si Pt Si Si Pt Si Pt Si Si Pt Si Pt Si Si Pt Si Pt Si Si Pt Si Pt Si Si Pt Si Pt Si Si Pt Si Pt Si Si Pt", "substrate_atoms": 144, "positions_from_the_learned_potential_A": [[5.89, 0.79, 6.99], [6.08, 3.08, 7.59], [3.68, 19.23, 7.55], [1.23, 3.89, 6.93], [4.52, 3.98, 9.08], [2.24, 3.29, 9.02], [-0.01, 19.51, 9.14], [2.36, 0.92, 9.25], [1.2, 4.12, 11.04], [3.43, 19.51, 11.16], [5.74, 3.24, 11.15], [5.72, 0.73, 11.24], [2.25, 0.74, 13.05], [0.0, 0.0, 13.14], [2.3, 3.25, 13.14], [4.65, 4.14, 13.22], [5.8, 0.88, 15.04], [5.75, 3.25, 15.13], [3.45, 0.0, 15.13], [1.09, 4.0, 15.21], [4.55, 4.0, 17.03], [2.3, 3.25, 17.12], [0.0, 0.0, 17.12], [2.35, 0.88, 17.21], [1.19, 4.14, 19.02], [3.45, 0.0, 19.11], [5.75, 3.25, 19.11], [5.7, 0.74, 19.2], [2.25, 0.74, 21.01], [0.0, 0.0, 21.1], [2.3, 3.25, 21.1], [4.65, 4.14, 21.19], [5.8, 0.88, 23.0], [5.75, 3.25, 23.09], [3.45, 0.0, 23.09], [1.09, 4.0, 23.18], [4.51, 4.0, 24.94], [2.28, 3.27, 25.08], [-0.01, 19.51, 25.06], [2.37, 0.92, 25.15], [1.12, 4.1, 26.94], [3.52, 0.03, 27.0], [5.71, 3.2, 26.98], [5.83, 0.72, 27.18], [2.85, 0.8, 29.19], [0.59, 0.13, 28.79], [2.11, 3.6, 29.22], [4.56, 4.12, 28.97], [3.57, 7.29, 6.99], [3.76, 9.59, 7.59], [1.4, 6.22, 7.55], [5.83, 10.4, 6.93], [2.21, 10.49, 9.08], [6.83, 9.8, 9.02], [4.62, 6.5, 9.14], [0.04, 7.43, 9.25], [5.79, 10.63, 11.04], [1.15, 6.5, 11.16], [3.43, 9.75, 11.15], [3.4, 7.24, 11.24], [6.84, 7.25, 13.05], [4.59, 6.51, 13.14], [6.89, 9.76, 13.14], [2.33, 10.64, 13.22], [3.49, 7.39, 15.04], [3.43, 9.76, 15.13], [1.14, 6.51, 15.13], [5.68, 10.5, 15.21], [2.23, 10.5, 17.03], [6.89, 9.76, 17.12], [4.59, 6.51, 17.12], [0.04, 7.39, 17.21], [5.78, 10.64, 19.02], [1.14, 6.51, 19.11], [3.43, 9.76, 19.11], [3.39, 7.25, 19.2], [6.84, 7.25, 21.01], [4.59, 6.51, 21.1], [6.89, 9.76, 21.1], [2.33, 10.64, 21.19], [3.49, 7.39, 23.0], [3.43, 9.76, 23.09], [1.14, 6.51, 23.09], [5.68, 10.5, 23.18], [2.17, 10.51, 24.95], [6.85, 9.75, 25.07], [4.56, 6.5, 25.08], [0.0, 7.39, 25.17], [5.66, 10.6, 26.89], [1.05, 6.44, 27.07], [3.32, 9.74, 27.04], [3.31, 7.23, 27.15], [0.1, 7.15, 29.21], [4.81, 6.41, 28.73], [6.59, 9.82, 29.11], [2.09, 10.59, 29.05], [1.26, 13.8, 6.99], [1.45, 16.1, 7.59], [5.99, 12.72, 7.55], [3.51, 16.9, 6.93], [6.8, 17.0, 9.08], [4.52, 16.3, 9.02], [2.31, 13.0, 9.14], [4.63, 13.93, 9.25], [3.47, 17.13, 11.04], [5.74, 13.01, 11.16], [1.11, 16.26, 11.15], [1.09, 13.74, 11.24], [4.53, 13.75, 13.05], [2.28, 13.01, 13.14], [4.57, 16.27, 13.14], [0.02, 17.15, 13.22], [1.17, 13.9, 15.04], [1.12, 16.27, 15.13], [5.73, 13.01, 15.13], [3.37, 17.01, 15.21], [6.82, 17.01, 17.03], [4.57, 16.27, 17.12], [2.28, 13.01, 17.12], [4.63, 13.9, 17.21], [3.47, 17.15, 19.02], [5.73, 13.01, 19.11], [1.12, 16.27, 19.11], [1.07, 13.75, 19.2], [4.53, 13.75, 21.01], [2.28, 13.01, 21.1], [4.57, 16.27, 21.1], [0.02, 17.15, 21.19], [1.17, 13.9, 23.0], [1.12, 16.27, 23.09], [5.73, 13.01, 23.09], [3.37, 17.01, 23.18], [6.87, 17.0, 24.99], [4.63, 16.25, 25.08], [2.27, 13.02, 25.1], [4.65, 13.88, 25.24], [3.56, 17.2, 26.96], [5.72, 12.97, 27.21], [1.24, 16.26, 27.04], [1.1, 13.75, 27.23], [4.81, 13.22, 29.45], [2.59, 12.88, 28.85], [4.65, 17.07, 29.24], [0.23, 17.36, 29.0], [6.55, 1.62, 41.07], [1.92, 1.61, 40.31], [0.74, 3.56, 39.4], [1.92, 1.62, 37.81], [0.74, 3.57, 37.0], [6.38, 1.63, 35.78], [0.37, 3.58, 34.32], [1.33, 1.52, 33.44], [0.38, 3.56, 31.89], [1.39, 1.53, 31.05], [6.54, 5.52, 41.07], [1.91, 5.52, 40.31], [0.73, 7.47, 39.4], [1.91, 5.53, 37.81], [0.73, 7.48, 37.0], [6.36, 5.58, 35.61], [0.65, 7.58, 34.33], [1.55, 5.52, 33.41], [0.9, 7.83, 31.94], [1.38, 5.68, 31.01], [3.09, 3.57, 41.07], [5.37, 3.56, 40.31], [4.19, 5.52, 39.4], [5.37, 3.57, 37.81], [4.19, 5.52, 37.0], [2.9, 3.6, 35.74], [3.78, 5.53, 34.29], [4.98, 3.53, 33.6], [3.74, 5.63, 31.82], [5.02, 3.66, 31.24], [6.53, 9.43, 41.07], [1.9, 9.42, 40.31], [0.72, 11.37, 39.4], [1.9, 9.43, 37.81], [0.72, 11.38, 37.0], [6.42, 9.45, 35.72], [0.42, 11.48, 34.3], [1.85, 9.6, 33.64], [0.53, 11.58, 31.85], [2.16, 9.76, 31.29], [3.08, 7.47, 41.07], [5.36, 7.47, 40.31], [4.18, 9.42, 39.4], [5.36, 7.48, 37.81], [4.18, 9.43, 37.0], [2.95, 7.49, 35.73], [4.17, 9.33, 34.31], [5.27, 7.31, 33.58], [4.37, 9.14, 31.86], [5.55, 7.14, 31.23], [6.52, 13.33, 41.07], [1.9, 13.32, 40.31], [0.72, 15.28, 39.4], [1.89, 13.33, 37.81], [0.72, 15.28, 37.0], [6.36, 13.34, 35.79], [6.81, 15.35, 34.29], [1.4, 13.58, 33.66], [6.72, 15.25, 31.79], [1.55, 13.68, 31.32], [3.07, 11.38, 41.07], [5.35, 11.37, 40.31], [4.17, 13.32, 39.4], [5.35, 11.38, 37.81], [4.17, 13.33, 37.0], [2.92, 11.29, 35.7], [3.67, 13.24, 34.33], [5.11, 11.37, 33.43], [3.75, 12.97, 31.92], [5.19, 11.25, 31.0], [6.51, 17.23, 41.07], [1.89, 17.23, 40.31], [0.71, 19.18, 39.4], [1.89, 17.24, 37.81], [0.71, 19.19, 37.0], [6.34, 17.28, 35.82], [6.81, 19.21, 34.22], [1.2, 17.27, 33.55], [6.71, 19.2, 31.72], [1.09, 17.15, 31.19], [3.07, 15.28, 41.07], [5.35, 15.28, 40.31], [4.17, 17.23, 39.4], [5.34, 15.29, 37.81], [4.16, 17.24, 37.0], [2.91, 15.25, 35.8], [3.47, 17.23, 34.32], [4.59, 15.27, 33.42], [3.37, 17.14, 31.89], [4.41, 15.09, 31.02], [3.06, 19.19, 41.07], [5.34, 19.18, 40.31], [4.2, 1.61, 39.4], [5.33, 19.19, 37.81], [4.2, 1.62, 37.0], [2.9, 19.19, 35.81], [3.58, 1.63, 34.32], [4.57, 19.17, 33.33], [3.67, 1.83, 31.93], [4.23, 19.24, 30.93]], "relaxed_positions_A": [[5.89, 0.79, 6.99], [6.08, 3.08, 7.59], [3.68, 19.23, 7.55], [1.23, 3.89, 6.93], [4.52, 3.98, 9.08], [2.24, 3.29, 9.02], [-0.01, 19.51, 9.14], [2.36, 0.92, 9.25], [1.2, 4.12, 11.04], [3.43, 19.51, 11.16], [5.74, 3.24, 11.15], [5.72, 0.73, 11.24], [2.25, 0.74, 13.05], [0.0, 0.0, 13.14], [2.3, 3.25, 13.14], [4.65, 4.14, 13.22], [5.8, 0.88, 15.04], [5.75, 3.25, 15.13], [3.45, 0.0, 15.13], [1.09, 4.0, 15.21], [4.55, 4.0, 17.03], [2.3, 3.25, 17.12], [0.0, 0.0, 17.12], [2.35, 0.88, 17.21], [1.19, 4.14, 19.02], [3.45, 0.0, 19.11], [5.75, 3.25, 19.11], [5.7, 0.74, 19.2], [2.25, 0.74, 21.01], [0.0, 0.0, 21.1], [2.3, 3.25, 21.1], [4.65, 4.14, 21.19], [5.8, 0.88, 23.0], [5.75, 3.25, 23.09], [3.45, 0.0, 23.09], [1.09, 4.0, 23.18], [4.51, 4.01, 24.94], [2.28, 3.28, 25.07], [-0.01, 19.5, 25.06], [2.36, 0.92, 25.15], [1.15, 4.09, 26.97], [3.48, 0.02, 27.0], [5.73, 3.2, 26.96], [5.8, 0.73, 27.18], [2.85, 0.81, 29.22], [0.55, 0.17, 28.79], [2.16, 3.58, 29.23], [4.61, 4.12, 28.96], [3.57, 7.29, 6.99], [3.76, 9.59, 7.59], [1.4, 6.22, 7.55], [5.83, 10.4, 6.93], [2.21, 10.49, 9.08], [6.83, 9.8, 9.02], [4.62, 6.5, 9.14], [0.04, 7.43, 9.25], [5.79, 10.63, 11.04], [1.15, 6.5, 11.16], [3.43, 9.75, 11.15], [3.4, 7.24, 11.24], [6.84, 7.25, 13.05], [4.59, 6.51, 13.14], [6.89, 9.76, 13.14], [2.33, 10.64, 13.22], [3.49, 7.39, 15.04], [3.43, 9.76, 15.13], [1.14, 6.51, 15.13], [5.68, 10.5, 15.21], [2.23, 10.5, 17.03], [6.89, 9.76, 17.12], [4.59, 6.51, 17.12], [0.04, 7.39, 17.21], [5.78, 10.64, 19.02], [1.14, 6.51, 19.11], [3.43, 9.76, 19.11], [3.39, 7.25, 19.2], [6.84, 7.25, 21.01], [4.59, 6.51, 21.1], [6.89, 9.76, 21.1], [2.33, 10.64, 21.19], [3.49, 7.39, 23.0], [3.43, 9.76, 23.09], [1.14, 6.51, 23.09], [5.68, 10.5, 23.18], [2.17, 10.5, 24.96], [6.85, 9.75, 25.07], [4.55, 6.51, 25.1], [0.01, 7.39, 25.18], [5.66, 10.6, 26.9], [1.03, 6.43, 27.09], [3.31, 9.75, 27.06], [3.3, 7.24, 27.18], [0.08, 7.17, 29.25], [4.76, 6.43, 28.79], [6.53, 9.81, 29.14], [2.05, 10.62, 29.07], [1.26, 13.8, 6.99], [1.45, 16.1, 7.59], [5.99, 12.72, 7.55], [3.51, 16.9, 6.93], [6.8, 17.0, 9.08], [4.52, 16.3, 9.02], [2.31, 13.0, 9.14], [4.63, 13.93, 9.25], [3.47, 17.13, 11.04], [5.74, 13.01, 11.16], [1.11, 16.26, 11.15], [1.09, 13.74, 11.24], [4.53, 13.75, 13.05], [2.28, 13.01, 13.14], [4.57, 16.27, 13.14], [0.02, 17.15, 13.22], [1.17, 13.9, 15.04], [1.12, 16.27, 15.13], [5.73, 13.01, 15.13], [3.37, 17.01, 15.21], [6.82, 17.01, 17.03], [4.57, 16.27, 17.12], [2.28, 13.01, 17.12], [4.63, 13.9, 17.21], [3.47, 17.15, 19.02], [5.73, 13.01, 19.11], [1.12, 16.27, 19.11], [1.07, 13.75, 19.2], [4.53, 13.75, 21.01], [2.28, 13.01, 21.1], [4.57, 16.27, 21.1], [0.02, 17.15, 21.19], [1.17, 13.9, 23.0], [1.12, 16.27, 23.09], [5.73, 13.01, 23.09], [3.37, 17.01, 23.18], [6.88, 16.99, 24.99], [4.64, 16.24, 25.06], [2.28, 13.01, 25.09], [4.66, 13.87, 25.24], [3.6, 17.2, 26.96], [5.73, 12.96, 27.22], [1.28, 16.25, 27.02], [1.1, 13.75, 27.22], [4.79, 13.25, 29.43], [2.6, 12.9, 28.81], [4.7, 17.09, 29.24], [0.28, 17.37, 28.97], [5.62, 1.6, 41.1], [1.0, 1.59, 40.34], [-0.18, 3.54, 39.43], [1.0, 1.6, 37.84], [-0.18, 3.55, 37.03], [5.99, 1.64, 35.5], [0.47, 3.59, 34.36], [1.48, 1.6, 33.44], [0.37, 3.61, 31.9], [1.33, 1.54, 31.03], [5.62, 5.5, 41.1], [0.99, 5.5, 40.34], [-0.19, 7.45, 39.43], [0.99, 5.51, 37.84], [-0.19, 7.46, 37.03], [6.11, 5.54, 35.45], [0.57, 7.48, 34.41], [1.63, 5.52, 33.44], [0.71, 7.72, 31.98], [1.42, 5.64, 31.03], [2.17, 3.55, 41.1], [4.45, 3.54, 40.34], [3.27, 5.5, 39.43], [4.45, 3.55, 37.84], [3.27, 5.5, 37.03], [2.61, 3.59, 35.52], [3.92, 5.51, 34.31], [5.06, 3.52, 33.56], [3.76, 5.54, 31.81], [5.01, 3.54, 31.21], [5.61, 9.41, 41.1], [0.98, 9.4, 40.34], [-0.2, 11.35, 39.43], [0.98, 9.41, 37.84], [-0.2, 11.36, 37.03], [6.18, 9.4, 35.5], [0.52, 11.37, 34.36], [1.78, 9.44, 33.6], [0.51, 11.49, 31.9], [1.98, 9.62, 31.25], [2.16, 7.45, 41.1], [4.44, 7.45, 40.34], [3.26, 9.4, 39.43], [4.44, 7.46, 37.84], [3.26, 9.41, 37.03], [2.73, 7.48, 35.48], [4.06, 9.39, 34.38], [5.19, 7.41, 33.58], [4.27, 9.26, 31.88], [5.37, 7.27, 31.22], [5.6, 13.31, 41.1], [0.98, 13.3, 40.34], [-0.2, 15.25, 39.43], [0.97, 13.31, 37.84], [-0.2, 15.26, 37.03], [6.06, 13.28, 35.53], [7.24, 15.28, 34.31], [1.61, 13.37, 33.68], [6.82, 15.25, 31.75], [1.54, 13.56, 31.36], [2.15, 11.36, 41.1], [4.43, 11.35, 40.34], [3.25, 13.3, 39.43], [4.43, 11.36, 37.84], [3.25, 13.31, 37.03], [2.68, 11.31, 35.49], [3.93, 13.24, 34.39], [5.15, 11.34, 33.45], [3.8, 13.05, 31.95], [5.2, 11.31, 31.01], [5.59, 17.21, 41.1], [0.97, 17.21, 40.34], [-0.21, 19.16, 39.43], [0.97, 17.22, 37.84], [-0.21, 19.17, 37.03], [5.93, 17.21, 35.51], [7.16, 19.22, 34.29], [1.43, 17.27, 33.49], [6.77, 19.19, 31.72], [1.17, 17.17, 31.14], [2.15, 15.26, 41.1], [4.42, 15.25, 40.34], [3.25, 17.21, 39.43], [4.42, 15.26, 37.84], [3.24, 17.22, 37.03], [2.53, 15.25, 35.47], [3.77, 17.21, 34.35], [4.9, 15.26, 33.45], [3.48, 17.15, 31.92], [4.5, 15.14, 31.06], [2.14, 19.16, 41.1], [4.42, 19.16, 40.34], [3.28, 1.59, 39.43], [4.41, 19.17, 37.84], [3.28, 1.6, 37.03], [2.44, 19.16, 35.47], [3.8, 1.6, 34.39], [4.81, 19.18, 33.35], [3.63, 1.76, 31.96], [4.28, 19.23, 30.95]], "largest_force_eV_per_A": 0.042}, "notes_on_the_results": {"warnings": ["In the joined cell, through much of the slab of Pt₂Si₃, some distances between neighbours have changed by about 0.4 Å beyond any strain, so it may no longer have the structure that is named."]}, "run_times": ["structure search with the learned potential PET-MAD and D3 (244 atoms): 661 s on 16 vCPUs (AMD EPYC).", "r²SCAN+rVV10 potentials and edges of a bulk crystal in our DFT code (8 atoms): 7 s on 16 vCPUs (AMD EPYC).", "HSE06 band edges of a bulk crystal in our DFT code (8 atoms): 9 s on 16 vCPUs (AMD EPYC).", "r²SCAN+rVV10 relaxation of a slab in our DFT code, 7 runs (100 to 244 atoms): 88 to 2,332 s each on 16 vCPUs (AMD EPYC, Intel Xeon).", "r²SCAN+rVV10 single point of a slab in our DFT code, 3 runs (244 atoms): 387 to 532 s each on 60 vCPUs (Intel Xeon).", "r²SCAN+rVV10 single point of a slab in our DFT code, 4 runs (100 to 144 atoms): 119 to 326 s each on 16 vCPUs (AMD EPYC, Intel Xeon)."]}